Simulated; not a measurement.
{"series": "Slip in fluorite-type AuAl2", "what_changes": "the fault or slip", "about": "These values are gathered from the members' own records, and the series may have further members that aren't given here. A pair of members is compared in the methods that have both. The methods disagree on it if two put it in opposite orders, each by more than any stated margin, and it's otherwise too close to tell if one is within that margin. Signs are counted likewise. A percentage is null where the mean size is within the margin. Agreement between methods doesn't show that they're right.", "quantities": [{"quantity": "the highest energy on the straight path, in mJ/m²", "methods_and_checks": ["r²SCAN relaxed a member in the DFT code, with plane waves and PAW, and any other functional is a single point on that structure, scaled to its own volume but for HSE06 and TASK. The energy of slip hasn't been checked against measurements."], "members": [{"member": "slip by 1/2[1 -1 0] on (1 1 0)", "r2SCAN": 1424.0, "PBEsol": 1358.0, "RPBE": 1117.0, "LDA": 1441.0}, {"member": "slip by 1/2[1 -1 0] on (1 1 1)", "r2SCAN": 1361.0, "PBEsol": 1314.0, "RPBE": 1082.0, "LDA": 1377.0}, {"member": "slip by 1/2[1 -1 0] on (1 1 1), between its closer planes", "r2SCAN": 2106.0, "PBEsol": 2084.0, "RPBE": 1722.0, "LDA": 2168.0}, {"member": "slip by 1/2[1 1 0] on (0 0 1)", "r2SCAN": 2062.0, "PBEsol": 1958.0, "RPBE": 1669.0, "LDA": 2038.0}, {"member": "slip by [1 0 0] on (0 0 1)", "r2SCAN": 1444.0, "PBEsol": 1356.0, "RPBE": 1182.0, "LDA": 1409.0}], "agreement": {"margin": 5.0, "all methods": {"on_each_member's_sign": {"agree": 5, "disagree": 0}, "on_each_pair's_order": {"agree": 9, "disagree": 1}}, "PBEsol against r2SCAN": {"on_each_member's_sign": {"agree": 5, "disagree": 0}, "on_each_pair's_order": {"agree": 9, "disagree": 0, "too_close_to_tell": 1}, "mean_difference": -65.4, "mean_absolute_difference_as_percent_of_the_mean_size": 3.9, "mean_absolute_difference_in_changes_between_members_as_percent_of_their_mean_size": 9.6}, "RPBE against r2SCAN": {"on_each_member's_sign": {"agree": 5, "disagree": 0}, "on_each_pair's_order": {"agree": 10, "disagree": 0}, "mean_difference": -325.0, "mean_absolute_difference_as_percent_of_the_mean_size": 19.4, "mean_absolute_difference_in_changes_between_members_as_percent_of_their_mean_size": 17.2}, "LDA against r2SCAN": {"on_each_member's_sign": {"agree": 5, "disagree": 0}, "on_each_pair's_order": {"agree": 9, "disagree": 1}, "mean_difference": 7.2, "mean_absolute_difference_as_percent_of_the_mean_size": 1.8, "mean_absolute_difference_in_changes_between_members_as_percent_of_their_mean_size": 11.0}}}]}